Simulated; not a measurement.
{"series": "Pt clusters on W(110), with half a layer of O in threefold hollows (2×1)", "what_changes": "the number of atoms", "about": "These values are gathered from the members' own records, and the series may have further members that aren't given here. A pair of members is compared in the methods that have both. The methods disagree on it if two put it in opposite orders, each by more than any stated margin, and it's otherwise too close to tell if one is within that margin. Signs are counted likewise. A percentage is null where the mean size is within the margin. Agreement between methods doesn't show that they're right.", "quantities": [{"quantity": "heaped less flat, for the whole cluster (positive if flat is lower), in eV", "methods_and_checks": ["Slab DFT in our DFT code, on the lowest flat and heaped clusters that a search with learned potentials and DFT found. Each semilocal method relaxed those, and any hybrid's or VASP's values are single points. A positive binding is a gain. One that breaks or much stretches a bond of the slab counts as reacted, and is used only where no other was found, or where most clusters react. A cluster is heaped if an atom sits on top of others, or stands over 1.2 Å above one and clearly further from the slab, so an upright one counts. Any other is called flat, and can be tilted, puckered or even three-dimensional. Either may be a saddle. This method missed our own marks against measurements. In r²SCAN+rVV10, dimers' binding on metals had a median error of 47% (0.09 eV; always guessing the measured median gives 34%), too strong in 6 of 14, with the right sign in 10 of 11 changes over 0.1 eV. Lone atoms' binding, nearly all on metals, had a median error of 26% (0.53 eV; always guessing the measured median gives 15%), too strong in 21 of 26, with the right sign in 48 of 62 changes over 0.1 eV. Whether the flat cluster of six is the lower gave the observed wetting in 50 of 59 pairs, and wrongly said 'wets' in 9 and 'does not wet' in 0, while guessing that metals alone are wetted gets 50. No nitride, silica or passivated face was among these. The search can miss a form's lowest cluster, and the slab, its mesh or a sheet's cell can be too small. A search of twice the effort from another seed, on 25 random pairs whose surface mostly stays intact, ended over 0.1 eV lower for 8 of 129 structures and as much higher for 1 (by at most 1.2 eV, or 11% of that one's binding against free atoms). It found 6 forms that the first hadn't, and missed 3. With a denser mesh (and a metal one layer thicker) or a wider sheet, the binding per atom of 12 clusters of four against free atoms moved by at most 0.09 eV (2%). Heaped less flat moved by at most 0.11 eV (10% of its mean size), but for one case whose new search missed the lowest heap, by 2.0 eV."], "members": [{"member": "2 atoms", "note": "Its own record lists doubts.", "r²SCAN+rVV10": 3.2, "RPBE": 2.49, "PBEsol": 3.13}, {"member": "3 atoms", "note": "A reacted structure lies 1.1 eV lower in r²SCAN+rVV10. Its own record lists doubts.", "r²SCAN+rVV10": 2.11, "RPBE": 1.65, "PBEsol": 1.99}, {"member": "4 atoms", "note": "A reacted structure lies 2.1 eV lower in r²SCAN+rVV10. Its own record lists doubts.", "r²SCAN+rVV10": -0.34, "PBEsol": -0.42}, {"member": "5 atoms", "note": "Its flat form's atoms differ in height by 1.1 Å, so that form isn't a level layer. A reacted structure lies 4.7 eV lower in r²SCAN+rVV10. Its own record lists doubts.", "r²SCAN+rVV10": 0.44, "RPBE": -0.26, "PBEsol": 0.13}, {"member": "6 atoms", "note": "Its flat form's atoms differ in height by 1.1 Å, so that form isn't a level layer. A reacted structure lies 4.6 eV lower in r²SCAN+rVV10. Its own record lists doubts.", "r²SCAN+rVV10": 0.02, "RPBE": -0.15, "PBEsol": -0.04}], "agreement": {"margin": 0.05, "all methods": {"on_each_member's_sign": {"agree": 3, "disagree": 1, "too_close_to_tell": 1}, "on_each_pair's_order": {"agree": 9, "disagree": 1}}, "PBEsol against r²SCAN+rVV10": {"on_each_member's_sign": {"agree": 4, "disagree": 0, "too_close_to_tell": 1}, "on_each_pair's_order": {"agree": 10, "disagree": 0}, "mean_difference": -0.128, "mean_absolute_difference_as_percent_of_the_mean_size": 10.5, "mean_absolute_difference_in_changes_between_members_as_percent_of_their_mean_size": 6.0}, "RPBE against r²SCAN+rVV10": {"on_each_member's_sign": {"agree": 2, "disagree": 1, "too_close_to_tell": 1}, "on_each_pair's_order": {"agree": 5, "disagree": 1}, "mean_difference": -0.51, "mean_absolute_difference_as_percent_of_the_mean_size": 35.4, "mean_absolute_difference_in_changes_between_members_as_percent_of_their_mean_size": 16.6}}}, {"quantity": "binding of the last atom, against a lone adatom, in eV", "methods_and_checks": ["Slab DFT in our DFT code, on the lowest flat and heaped clusters that a search with learned potentials and DFT found. Each semilocal method relaxed those, and any hybrid's or VASP's values are single points. A positive binding is a gain. One that breaks or much stretches a bond of the slab counts as reacted, and is used only where no other was found, or where most clusters react. A cluster is heaped if an atom sits on top of others, or stands over 1.2 Å above one and clearly further from the slab, so an upright one counts. Any other is called flat, and can be tilted, puckered or even three-dimensional. Either may be a saddle. This method missed our own marks against measurements. In r²SCAN+rVV10, dimers' binding on metals had a median error of 47% (0.09 eV; always guessing the measured median gives 34%), too strong in 6 of 14, with the right sign in 10 of 11 changes over 0.1 eV. Lone atoms' binding, nearly all on metals, had a median error of 26% (0.53 eV; always guessing the measured median gives 15%), too strong in 21 of 26, with the right sign in 48 of 62 changes over 0.1 eV. Whether the flat cluster of six is the lower gave the observed wetting in 50 of 59 pairs, and wrongly said 'wets' in 9 and 'does not wet' in 0, while guessing that metals alone are wetted gets 50. No nitride, silica or passivated face was among these. The search can miss a form's lowest cluster, and the slab, its mesh or a sheet's cell can be too small. A search of twice the effort from another seed, on 25 random pairs whose surface mostly stays intact, ended over 0.1 eV lower for 8 of 129 structures and as much higher for 1 (by at most 1.2 eV, or 11% of that one's binding against free atoms). It found 6 forms that the first hadn't, and missed 3. With a denser mesh (and a metal one layer thicker) or a wider sheet, the binding per atom of 12 clusters of four against free atoms moved by at most 0.09 eV (2%). Heaped less flat moved by at most 0.11 eV (10% of its mean size), but for one case whose new search missed the lowest heap, by 2.0 eV."], "members": [{"member": "2 atoms", "note": "Its own record lists doubts.", "r²SCAN+rVV10": 0.12, "RPBE": 0.05, "PBEsol": 0.16}, {"member": "3 atoms", "note": "A reacted structure lies 1.1 eV lower in r²SCAN+rVV10. Its own record lists doubts.", "r²SCAN+rVV10": 0.41, "RPBE": 0.3, "PBEsol": 0.44}, {"member": "4 atoms", "note": "A reacted structure lies 2.1 eV lower in r²SCAN+rVV10. Its own record lists doubts.", "r²SCAN+rVV10": -1.82, "RPBE": -1.43, "PBEsol": -1.67}, {"member": "5 atoms", "note": "Its flat form's atoms differ in height by 1.1 Å, so that form isn't a level layer. A reacted structure lies 4.7 eV lower in r²SCAN+rVV10. Its own record lists doubts.", "r²SCAN+rVV10": -0.98, "RPBE": -1.2, "PBEsol": -1.12}, {"member": "6 atoms", "note": "Its flat form's atoms differ in height by 1.1 Å, so that form isn't a level layer. A reacted structure lies 4.6 eV lower in r²SCAN+rVV10. Its own record lists doubts.", "r²SCAN+rVV10": -0.14, "RPBE": -0.37, "PBEsol": -0.09}], "agreement": {"margin": 0.05, "all methods": {"on_each_member's_sign": {"agree": 4, "disagree": 0, "too_close_to_tell": 1}, "on_each_pair's_order": {"agree": 10, "disagree": 0}}, "RPBE against r²SCAN+rVV10": {"on_each_member's_sign": {"agree": 4, "disagree": 0, "too_close_to_tell": 1}, "on_each_pair's_order": {"agree": 10, "disagree": 0}, "mean_difference": -0.048, "mean_absolute_difference_as_percent_of_the_mean_size": 29.4, "mean_absolute_difference_in_changes_between_members_as_percent_of_their_mean_size": 25.0}, "PBEsol against r²SCAN+rVV10": {"on_each_member's_sign": {"agree": 5, "disagree": 0}, "on_each_pair's_order": {"agree": 10, "disagree": 0}, "mean_difference": 0.026, "mean_absolute_difference_as_percent_of_the_mean_size": 11.8, "mean_absolute_difference_in_changes_between_members_as_percent_of_their_mean_size": 10.8}}}, {"quantity": "energy per atom over the bulk metal, in eV", "methods_and_checks": ["Slab DFT in our DFT code, on the lowest flat and heaped clusters that a search with learned potentials and DFT found. Each semilocal method relaxed those, and any hybrid's or VASP's values are single points. A positive binding is a gain. One that breaks or much stretches a bond of the slab counts as reacted, and is used only where no other was found, or where most clusters react. A cluster is heaped if an atom sits on top of others, or stands over 1.2 Å above one and clearly further from the slab, so an upright one counts. Any other is called flat, and can be tilted, puckered or even three-dimensional. Either may be a saddle. This method missed our own marks against measurements. In r²SCAN+rVV10, dimers' binding on metals had a median error of 47% (0.09 eV; always guessing the measured median gives 34%), too strong in 6 of 14, with the right sign in 10 of 11 changes over 0.1 eV. Lone atoms' binding, nearly all on metals, had a median error of 26% (0.53 eV; always guessing the measured median gives 15%), too strong in 21 of 26, with the right sign in 48 of 62 changes over 0.1 eV. Whether the flat cluster of six is the lower gave the observed wetting in 50 of 59 pairs, and wrongly said 'wets' in 9 and 'does not wet' in 0, while guessing that metals alone are wetted gets 50. No nitride, silica or passivated face was among these. The search can miss a form's lowest cluster, and the slab, its mesh or a sheet's cell can be too small. A search of twice the effort from another seed, on 25 random pairs whose surface mostly stays intact, ended over 0.1 eV lower for 8 of 129 structures and as much higher for 1 (by at most 1.2 eV, or 11% of that one's binding against free atoms). It found 6 forms that the first hadn't, and missed 3. With a denser mesh (and a metal one layer thicker) or a wider sheet, the binding per atom of 12 clusters of four against free atoms moved by at most 0.09 eV (2%). Heaped less flat moved by at most 0.11 eV (10% of its mean size), but for one case whose new search missed the lowest heap, by 2.0 eV."], "members": [{"member": "2 atoms", "note": "Its own record lists doubts.", "r²SCAN+rVV10": 0.25, "RPBE": 0.09, "PBEsol": 0.31}, {"member": "3 atoms", "note": "A reacted structure lies 1.1 eV lower in r²SCAN+rVV10. Its own record lists doubts.", "r²SCAN+rVV10": 0.13, "RPBE": 0.0, "PBEsol": 0.19}, {"member": "4 atoms", "note": "A reacted structure lies 2.1 eV lower in r²SCAN+rVV10. Its own record lists doubts.", "r²SCAN+rVV10": 0.63, "RPBE": 0.39, "PBEsol": 0.66}, {"member": "5 atoms", "note": "Its flat form's atoms differ in height by 1.1 Å, so that form isn't a level layer. A reacted structure lies 4.7 eV lower in r²SCAN+rVV10. Its own record lists doubts.", "r²SCAN+rVV10": 0.76, "RPBE": 0.57, "PBEsol": 0.83}, {"member": "6 atoms", "note": "Its flat form's atoms differ in height by 1.1 Å, so that form isn't a level layer. A reacted structure lies 4.6 eV lower in r²SCAN+rVV10. Its own record lists doubts.", "r²SCAN+rVV10": 0.71, "RPBE": 0.56, "PBEsol": 0.77}], "agreement": {"margin": 0.04, "all methods": {"on_each_member's_sign": {"agree": 4, "disagree": 0, "too_close_to_tell": 1}, "on_each_pair's_order": {"agree": 9, "disagree": 0, "too_close_to_tell": 1}}, "RPBE against r²SCAN+rVV10": {"on_each_member's_sign": {"agree": 4, "disagree": 0, "too_close_to_tell": 1}, "on_each_pair's_order": {"agree": 9, "disagree": 0, "too_close_to_tell": 1}, "mean_difference": -0.174, "mean_absolute_difference_as_percent_of_the_mean_size": 35.1, "mean_absolute_difference_in_changes_between_members_as_percent_of_their_mean_size": 15.1}, "PBEsol against r²SCAN+rVV10": {"on_each_member's_sign": {"agree": 5, "disagree": 0}, "on_each_pair's_order": {"agree": 10, "disagree": 0}, "mean_difference": 0.056, "mean_absolute_difference_as_percent_of_the_mean_size": 11.3, "mean_absolute_difference_in_changes_between_members_as_percent_of_their_mean_size": 4.7}}}]}